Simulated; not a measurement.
{"material": "I-42d CuGaSe₂(110) on F-43m YNiSb(110)", "family": "junctions of semiconductors and insulators", "design": {"substrate": "YNiSb", "film": "CuGaSe2", "fit": 1}, "method": "One abrupt interface between two stoichiometric slabs in vacuum, at 0 K, with the film strained to the substrate. Indices are on the axes of each space group's standard setting. Each crystal was relaxed beforehand in r²SCAN+rVV10 in VASP. The learned potential PET-MAD ranked its faces and endings, and with D3 chose the arrangement, and but for magnetic metals and some other magnets set the film's thinning and inner displacements and each slab's far face, which DFT holds as they are. r²SCAN+rVV10 in our DFT code (PAW, 480 eV, dipole correction) relaxed up to 6 Å on each side of the interface, and the same atoms of each slab alone, for up to three pairs of endings. The values are those of the pair with the highest work of separation less the cost of its two cuts, which is the potential's less what the bare slabs gain in DFT. Band edges are those of the unstrained bulk crystals in HSE06, plus any spin–orbit shift from r²SCAN in VASP, lined up by the atoms' potentials in each slab's middle, and followed to the interface along any field there.", "check_against_measurements": {"summary": "The valence offsets were compared with published measurements on 103 pairs, whatever face was measured, and the conduction offsets on 40, many of them derived from measured gaps. They were 0.91 and 0.93 eV off (root mean square). Half of the valence offsets were within 0.38 eV, but 19 missed by over 1 eV, and the worst by 3.9 eV. Sorted afterwards, those with a face that is said to be made neutral by a partly filled plane, or with a warning of a field, did no better than predicting no change, and those with a gap of over 6 eV were about 1.2 eV off. The work and the dipole are unchecked. About a fifth of the library was added after this comparison: most of its magnets, ordered alloys and semimetals, every crystal of over 24 atoms, and those with Pr, Nd or a noble gas.", "properties": {"valence offset": {"bar": "missed, with a mean error in a change of 0.92 eV, against a bar of 0.35 and 1.76 for predicting no change", "least_change_taken_as_resolved": "0.95 eV"}, "conduction offset": {"bar": "missed, with a mean error in a change of 0.70 eV, against a bar of 0.35 and 1.42 for predicting no change", "least_change_taken_as_resolved": "0.95 eV"}}}, "known_limit": "Our DFT code often warns that a k-mesh, which is shifted off Γ, lacks the crystal's symmetry. For 107 bulk crystals with that warning, the HSE06 gaps were within 0.1 eV of VASP's. Its effect on the slabs is untested.", "warnings": ["Nothing tests how far the two crystals would react in time, or whether this interface could be grown. Other faces, endings or oxygen contents can give very different values."], "caution": "Some of these results are doubtful; see the notes after them.", "substrate": {"formula": "YNiSb", "space_group": "F-43m", "lattice_lengths_A": [6.312, 6.312, 6.312], "face": "(110)", "cells_in_the_ending": 1, "outer_planes_before_relaxing": "YNiSb, YNiSb at 2.2 Å", "on_the_relaxed_bare_face": "each element's outermost atom lies at a depth of 0.0 Å for Sb, 0.1 Å for Y and 0.3 Å for Ni", "hse06_gap_eV": 0.4, "r2scan_rvv10_gap_without_spin_orbit_coupling_eV": 0.4, "spin_orbit_coupling_included": true, "bare_ionisation_energy_eV": 3.8, "bare_electron_affinity_eV": 3.4}, "film": {"formula": "CuGaSe2", "space_group": "I-42d", "lattice_lengths_A": [5.594, 5.594, 11.04], "face": "(110)", "cells_in_the_ending": 1, "outer_planes_before_relaxing": "CuGaSe₂, CuGaSe₂ at 2.0 Å", "on_the_relaxed_bare_face": "each element's outermost atom lies at a depth of 0.0 Å for Se, 1.0 Å for Ga and 1.0 Å for Cu", "note": "The lattice lengths are the unstrained crystal's, and the bare levels the strained film's.", "hse06_gap_eV": 1.36, "r2scan_rvv10_gap_without_spin_orbit_coupling_eV": 0.59, "spin_orbit_coupling_included": true, "bare_ionisation_energy_eV": 5.58, "bare_electron_affinity_eV": 4.22}, "fit": "2 cells of CuGaSe₂(110) on 3 of YNiSb(110), with [1-10] along [1-1-2], in 84.5 Å² and 186 atoms; the film is strained by −1.0% and −2.3% in the plane and +1.2% along its normal", "values": {"valence_offset_eV": -0.59, "conduction_offset_eV": 0.38, "work_of_separation_J_per_m2": 1.31, "shortest_distance_across_A": 2.28, "interface_dipole_eV": 1.2, "alignment": "straddling (type I), with the lower conduction edge in YNiSb and the higher valence edge in YNiSb"}, "standard_errors": {}, "definitions": {"valence_offset_eV": "The film's valence edge less the substrate's.", "conduction_offset_eV": "The film's conduction edge less the substrate's.", "work_of_separation_J_per_m2": "The energy to part the interface into two relaxed slabs, with the film still strained.", "shortest_distance_across_A": "The shortest distance between an atom of the substrate and one of the film.", "interface_dipole_eV": "How far joining raises the film's levels against the substrate's, from where a common vacuum level puts them."}, "search": ["the learned potential PET-MAD, with D3's dispersion, relaxed 32 placings, and has a work of separation of 1.42 J/m² for this one", "YNiSb ends, before relaxing and in one cell of its face, in YNiSb, YNiSb at 2.2 Å", "CuGaSe₂ ends, before relaxing and in one cell of its face, in CuGaSe₂, CuGaSe₂ at 2.0 Å"], "other_endings": [], "bonding": "shortest distance across 2.28 Å (Ga–Ni, the film's atom first); contacts within 1.17 times their covalent radii and 0.7 Å of both atoms' shortest: Ga–Ni 2.4 per nm² at 2.28–2.29 Å, Se–Ni 1.2 per nm² at 2.37 Å, Cu–Sb 1.2 per nm² at 2.61 Å, Se–Sb 1.2 per nm² at 2.79 Å, Se–Y 5.9 per nm² at 2.83–3.39 Å, Cu–Y 2.4 per nm² at 2.96–3.36 Å", "structure": {"cell_A": [[4.463, 6.312, 0.0], [-8.927, 6.312, 0.0], [0.0, 0.0, 60.48]], "symbols": "Y Ni Sb Y Ni Sb Y Ni Sb Y Ni Sb Y Ni Sb Y Ni Sb Y Ni Sb Y Ni Sb Y Ni Sb Y Ni Sb Y Ni Sb Y Ni Sb Y Ni Sb Y Ni Sb Y Ni Sb Y Ni Sb Y Ni Sb Y Ni Sb Y Ni Sb Y Ni Sb Y Ni Sb Y Ni Sb Y Ni Sb Y Ni Sb Y Ni Sb Y Ni Sb Y Ni Sb Y Ni Sb Y Ni Sb Y Ni Sb Se Cu Ga Se Se Cu Ga Se Se Cu Ga Se Se Cu Ga Se Se Cu Ga Se Se Cu Ga Se Se Cu Ga Se Se Cu Ga Se Se Cu Ga Se Se Cu Ga Se Se Cu Ga Se Se Cu Ga Se Se Cu Ga Se Se Cu Ga Se Se Cu Ga Se Se Cu Ga Se Se Cu Ga Se Se Cu Ga Se Se Cu Ga Se Se Cu Ga Se Se Cu Ga Se Se Cu Ga Se Se Cu Ga Se Se Cu Ga Se", "substrate_atoms": 90, "positions_from_the_learned_potential_A": [[-2.23, 9.51, 7.86], [-4.47, 7.82, 8.05], [-2.23, 6.38, 7.8], [-4.46, 6.31, 10.11], [-2.23, 11.02, 10.1], [-4.47, 9.48, 10.09], [-2.23, 9.47, 12.34], [-4.46, 7.89, 12.34], [-2.23, 6.31, 12.34], [-4.46, 6.31, 14.57], [-6.69, 4.73, 14.57], [-4.46, 9.47, 14.57], [-2.23, 9.47, 16.8], [-4.46, 7.89, 16.8], [-2.23, 6.31, 16.8], [-4.46, 6.31, 19.03], [-6.69, 4.73, 19.03], [-4.46, 9.47, 19.03], [-2.23, 9.47, 21.26], [-4.46, 7.89, 21.26], [-2.23, 6.31, 21.26], [-4.46, 6.31, 23.52], [-6.7, 4.74, 23.47], [-4.44, 9.46, 23.46], [-2.24, 9.46, 25.7], [-4.44, 7.85, 25.73], [-2.19, 6.32, 25.78], [-4.51, 6.34, 28.06], [-2.35, 11.11, 27.8], [-4.53, 9.52, 27.94], [2.23, 3.2, 7.86], [-0.0, 1.51, 8.05], [-6.69, 6.38, 7.8], [-4.46, 12.62, 10.11], [2.23, 4.71, 10.1], [-0.0, 3.17, 10.09], [2.23, 3.16, 12.34], [0.0, 1.58, 12.34], [-6.69, 6.31, 12.34], [0.0, 0.0, 14.57], [2.23, 4.73, 14.57], [0.0, 3.16, 14.57], [-6.69, 9.47, 16.8], [0.0, 1.58, 16.8], [-6.69, 6.31, 16.8], [0.0, 0.0, 19.03], [2.23, 4.73, 19.03], [0.0, 3.16, 19.03], [2.23, 3.16, 21.26], [0.0, 1.58, 21.26], [-6.69, 6.31, 21.26], [-0.01, 0.01, 23.52], [2.24, 4.75, 23.46], [0.01, 3.15, 23.48], [-6.63, 9.43, 25.63], [-0.02, 1.57, 25.86], [-6.75, 6.32, 25.76], [-0.07, 0.1, 28.31], [2.19, 4.72, 27.79], [0.03, 3.44, 27.66], [-2.23, 3.2, 7.86], [-0.0, 7.82, 8.05], [2.23, 6.38, 7.8], [0.0, 6.31, 10.11], [-2.23, 4.71, 10.1], [-4.47, 3.17, 10.09], [-2.23, 3.16, 12.34], [0.0, 7.89, 12.34], [2.23, 6.31, 12.34], [0.0, 6.31, 14.57], [-2.23, 4.73, 14.57], [-4.46, 3.16, 14.57], [-2.23, 3.16, 16.8], [-0.0, 7.89, 16.8], [2.23, 6.31, 16.8], [0.0, 6.31, 19.03], [-2.23, 4.73, 19.03], [-4.46, 3.16, 19.03], [-2.23, 3.16, 21.26], [-0.0, 7.89, 21.26], [2.23, 6.31, 21.26], [0.01, 6.31, 23.51], [-2.23, 4.75, 23.45], [-0.02, 9.46, 23.46], [-2.26, 3.13, 25.61], [0.0, 7.86, 25.75], [2.23, 6.32, 25.8], [-0.03, 6.6, 28.33], [-2.12, 4.75, 27.84], [-4.39, 3.3, 27.79], [-3.18, 2.37, 52.31], [-7.47, 7.67, 51.68], [-5.06, 10.96, 51.72], [-7.68, 5.6, 52.68], [-2.19, 8.85, 50.25], [-6.92, 4.98, 50.51], [-2.18, 1.6, 50.27], [-4.5, 5.52, 50.25], [-7.77, 5.61, 48.32], [3.37, 4.83, 48.27], [1.15, 1.71, 48.27], [-3.27, 2.45, 48.27], [-4.4, 5.63, 46.29], [-2.22, 1.69, 46.28], [-6.67, 4.84, 46.28], [-2.19, 8.75, 46.27], [-3.31, 2.44, 44.29], [1.13, 1.69, 44.27], [3.37, 4.84, 44.28], [-7.75, 5.62, 44.26], [-2.17, 8.78, 42.29], [-6.68, 4.85, 42.27], [-2.2, 1.68, 42.27], [-4.42, 5.59, 42.26], [-7.77, 5.59, 40.28], [3.36, 4.85, 40.27], [1.14, 1.68, 40.27], [-3.28, 2.47, 40.26], [-4.4, 5.63, 38.28], [-2.22, 1.69, 38.27], [-6.67, 4.84, 38.27], [-2.19, 8.75, 38.26], [-3.31, 2.44, 36.28], [1.13, 1.69, 36.26], [3.37, 4.84, 36.27], [-7.75, 5.62, 36.25], [-2.18, 8.79, 34.32], [-6.75, 4.86, 34.2], [-2.15, 1.67, 34.3], [-4.48, 5.62, 34.32], [-3.36, 11.8, 32.16], [3.22, 5.08, 32.03], [-7.69, 7.87, 32.2], [-3.29, 2.47, 32.34], [-4.55, 5.93, 30.86], [-4.35, 8.3, 30.28], [-6.62, 4.75, 30.06], [-1.95, 8.54, 30.36], [-5.41, 8.68, 52.31], [-0.78, 7.67, 51.68], [-2.83, 4.64, 51.72], [-0.99, 5.6, 52.68], [0.04, 2.53, 50.25], [-0.22, 4.98, 50.51], [-4.41, 7.92, 50.27], [2.2, 5.52, 50.25], [-1.07, 5.61, 48.32], [-3.33, 4.83, 48.27], [-1.08, 8.02, 48.27], [-5.5, 8.76, 48.27], [2.29, 5.63, 46.29], [-4.45, 8.01, 46.28], [0.03, 4.84, 46.28], [0.04, 2.44, 46.27], [-5.54, 8.75, 44.29], [-1.1, 8.0, 44.27], [-3.32, 4.84, 44.28], [-1.05, 5.62, 44.26], [0.06, 2.47, 42.29], [0.02, 4.85, 42.27], [-4.44, 7.99, 42.27], [2.27, 5.59, 42.26], [-1.08, 5.59, 40.28], [-3.33, 4.85, 40.27], [-1.09, 7.99, 40.27], [-5.52, 8.78, 40.26], [2.29, 5.63, 38.28], [-4.45, 8.01, 38.27], [0.03, 4.84, 38.27], [0.04, 2.44, 38.26], [-5.54, 8.75, 36.28], [-1.1, 8.0, 36.26], [-3.32, 4.84, 36.27], [-1.05, 5.62, 36.25], [0.12, 2.39, 34.22], [0.03, 4.75, 34.34], [-4.45, 8.04, 34.24], [2.26, 5.59, 34.23], [-0.84, 5.48, 32.18], [-3.12, 4.86, 32.51], [-1.08, 7.84, 32.42], [-5.55, 8.97, 32.27], [2.07, 5.6, 29.97], [-2.03, 1.48, 30.63], [-2.28, 5.15, 30.07], [0.1, 2.31, 30.18]], "relaxed_positions_A": [[-2.23, 9.51, 7.86], [-4.47, 7.82, 8.05], [-2.23, 6.38, 7.8], [-4.46, 6.31, 10.11], [-2.23, 11.02, 10.1], [-4.47, 9.48, 10.09], [-2.23, 9.47, 12.34], [-4.46, 7.89, 12.34], [-2.23, 6.31, 12.34], [-4.46, 6.31, 14.57], [-6.69, 4.73, 14.57], [-4.46, 9.47, 14.57], [-2.23, 9.47, 16.8], [-4.46, 7.89, 16.8], [-2.23, 6.31, 16.8], [-4.46, 6.31, 19.03], [-6.69, 4.73, 19.03], [-4.46, 9.47, 19.03], [-2.23, 9.47, 21.26], [-4.46, 7.89, 21.26], [-2.23, 6.31, 21.26], [-4.47, 6.31, 23.52], [-6.71, 4.74, 23.47], [-4.45, 9.46, 23.45], [-2.28, 9.44, 25.69], [-4.46, 7.85, 25.74], [-2.21, 6.3, 25.78], [-4.53, 6.36, 28.06], [-2.34, 11.07, 27.81], [-4.55, 9.52, 27.92], [2.23, 3.2, 7.86], [-0.0, 1.51, 8.05], [-6.69, 6.38, 7.8], [-4.46, 12.62, 10.11], [2.23, 4.71, 10.1], [-0.0, 3.17, 10.09], [2.23, 3.16, 12.34], [0.0, 1.58, 12.34], [-6.69, 6.31, 12.34], [0.0, 0.0, 14.57], [2.23, 4.73, 14.57], [0.0, 3.16, 14.57], [-6.69, 9.47, 16.8], [0.0, 1.58, 16.8], [-6.69, 6.31, 16.8], [0.0, 0.0, 19.03], [2.23, 4.73, 19.03], [0.0, 3.16, 19.03], [2.23, 3.16, 21.26], [0.0, 1.58, 21.26], [-6.69, 6.31, 21.26], [-0.01, 0.01, 23.52], [2.23, 4.75, 23.47], [0.0, 3.16, 23.47], [-6.64, 9.42, 25.63], [-0.01, 1.58, 25.83], [-6.75, 6.3, 25.76], [-0.05, 0.09, 28.3], [2.19, 4.7, 27.78], [0.03, 3.45, 27.66], [-2.23, 3.2, 7.86], [-0.0, 7.82, 8.05], [2.23, 6.38, 7.8], [0.0, 6.31, 10.11], [-2.23, 4.71, 10.1], [-4.47, 3.17, 10.09], [-2.23, 3.16, 12.34], [0.0, 7.89, 12.34], [2.23, 6.31, 12.34], [0.0, 6.31, 14.57], [-2.23, 4.73, 14.57], [-4.46, 3.16, 14.57], [-2.23, 3.16, 16.8], [0.0, 7.89, 16.8], [2.23, 6.31, 16.8], [0.0, 6.31, 19.03], [-2.23, 4.73, 19.03], [-4.46, 3.16, 19.03], [-2.23, 3.16, 21.26], [0.0, 7.89, 21.26], [2.23, 6.31, 21.26], [0.0, 6.32, 23.51], [-2.23, 4.74, 23.47], [-0.02, 9.47, 23.47], [-2.25, 3.1, 25.62], [-0.01, 7.87, 25.77], [2.21, 6.3, 25.8], [-0.06, 6.57, 28.36], [-2.17, 4.71, 27.85], [-4.43, 3.32, 27.75], [-3.14, 2.39, 52.33], [-7.43, 7.7, 51.7], [-5.03, 10.98, 51.74], [-7.64, 5.62, 52.7], [-2.15, 8.87, 50.27], [-6.88, 5.0, 50.53], [-2.14, 1.63, 50.3], [-4.46, 5.55, 50.28], [-7.73, 5.63, 48.34], [3.41, 4.85, 48.3], [1.19, 1.73, 48.3], [-3.23, 2.47, 48.29], [-4.36, 5.65, 46.31], [-2.18, 1.72, 46.3], [-6.63, 4.86, 46.3], [-2.15, 8.77, 46.29], [-3.27, 2.46, 44.31], [1.17, 1.71, 44.3], [3.41, 4.86, 44.3], [-7.71, 5.65, 44.29], [-2.13, 8.81, 42.31], [-6.64, 4.87, 42.3], [-2.17, 1.7, 42.3], [-4.39, 5.62, 42.28], [-7.73, 5.62, 40.31], [3.4, 4.87, 40.29], [1.18, 1.71, 40.29], [-3.25, 2.49, 40.28], [-4.36, 5.65, 38.3], [-2.18, 1.72, 38.29], [-6.63, 4.86, 38.29], [-2.15, 8.77, 38.28], [-3.27, 2.46, 36.3], [1.17, 1.71, 36.29], [3.41, 4.86, 36.29], [-7.71, 5.65, 36.28], [-2.13, 8.81, 34.34], [-6.68, 4.87, 34.24], [-2.12, 1.7, 34.32], [-4.42, 5.65, 34.32], [-3.34, 11.8, 32.23], [3.22, 5.09, 32.03], [-7.65, 7.88, 32.24], [-3.25, 2.51, 32.35], [-4.53, 5.99, 30.88], [-4.32, 8.36, 30.24], [-6.62, 4.86, 30.08], [-1.9, 8.61, 30.35], [-5.38, 8.7, 52.33], [-0.74, 7.7, 51.7], [-2.79, 4.67, 51.74], [-0.95, 5.62, 52.7], [0.08, 2.56, 50.27], [-0.19, 5.0, 50.53], [-4.37, 7.94, 50.3], [2.24, 5.55, 50.28], [-1.03, 5.63, 48.34], [-3.29, 4.85, 48.3], [-1.05, 8.04, 48.3], [-5.46, 8.78, 48.29], [2.33, 5.65, 46.31], [-4.41, 8.03, 46.3], [0.07, 4.86, 46.3], [0.08, 2.46, 46.29], [-5.5, 8.77, 44.31], [-1.06, 8.02, 44.3], [-3.28, 4.86, 44.3], [-1.02, 5.65, 44.29], [0.1, 2.49, 42.31], [0.05, 4.87, 42.3], [-4.4, 8.02, 42.3], [2.31, 5.62, 42.28], [-1.04, 5.62, 40.31], [-3.3, 4.87, 40.29], [-1.05, 8.02, 40.29], [-5.48, 8.8, 40.28], [2.33, 5.65, 38.3], [-4.41, 8.03, 38.29], [0.07, 4.86, 38.29], [0.08, 2.46, 38.28], [-5.5, 8.77, 36.3], [-1.06, 8.02, 36.29], [-3.28, 4.86, 36.29], [-1.02, 5.65, 36.28], [0.16, 2.43, 34.25], [0.07, 4.78, 34.35], [-4.42, 8.08, 34.25], [2.3, 5.62, 34.25], [-0.79, 5.5, 32.19], [-3.06, 4.89, 32.48], [-1.04, 7.86, 32.42], [-5.52, 9.0, 32.26], [2.08, 5.64, 29.96], [-1.98, 1.48, 30.67], [-2.3, 5.17, 30.07], [0.17, 2.28, 30.19]], "largest_force_eV_per_A": 0.077}, "notes_on_the_results": {"warnings": ["The joined cell has next to no gap in r²SCAN, so the offsets depend on how the states there are filled.", "The joined cell has rearranged, moving an atom of Ga in CuGaSe₂ by 2.4 Å, and another search could end elsewhere."]}, "run_times": ["structure search with the learned potential PET-MAD and D3 (186 atoms): 195 s on 16 vCPUs (Intel Xeon).", "r²SCAN+rVV10 potentials and edges of a bulk crystal in our DFT code, 2 runs (3 to 8 atoms): 7 s each on 16 vCPUs (AMD EPYC, Intel Xeon).", "HSE06 band edges of a bulk crystal in our DFT code, 2 runs (3 to 8 atoms): 7 to 14 s each on 16 vCPUs (AMD EPYC).", "r²SCAN+rVV10 relaxation of a slab in our DFT code, 3 runs (90 to 186 atoms): 96 to 1,137 s each on 16 vCPUs (AMD EPYC, Intel Xeon).", "r²SCAN+rVV10 single point of a slab in our DFT code, 3 runs (90 to 186 atoms): 48 to 695 s each on 16 vCPUs (AMD EPYC)."]}